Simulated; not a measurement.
{"formula": "Lu5Y3O12", "space_group": "I2_12_12_1", "property": "lattice thermal conductivity", "of": {"temperature_K": 300}, "method": {"name": "the phonons' Boltzmann equation with three-phonon, four-phonon and isotope scattering, and wave-like tunnelling between branches, on forces from r²SCAN", "program": "The DFT code, phono3py 4.13 and FourPhonon 1.3, with our own scripts for the force constants", "known_error": "In our test of r²SCAN near 300 K on 44 crystals that are bonded in three dimensions, it lay typically 13% above single crystals' measured values and 50% above polycrystals', and one in ten was off by a factor of 2."}, "notes": ["Lu and Y are ordered here on sites with like surroundings, over which a real sample may mix them at random. The conductivity is the ordered model's. Scattering by disorder is left out, so the disordered alloy's may be several times lower, above all where it mixes unlike masses.", "The conductivity is a mean over directions, for the perfect lattice as it is at 0 K, whether or not that survives to this temperature.", "The force constants were fitted to the forces in 70 randomly displaced supercells, with Born charges found by perturbation theory with r²SCAN.", "The strongest bonds set the cubic forces' share, which says little of a loosely held atom.", "The carriers' medians are weighted by the heat that each mode carries, and that of the free path needn't be the product of the other two. These medians follow whichever modes still carry the heat, so more scattering can raise them.", "Branches are counted from the lowest at each wavevector.", "The phonons' mesh has 250 wavevectors, and a listed mode's share of the heat is that of all its equivalent wavevectors together. The modes nearest Γ also stand for the longer waves that the mesh misses, so their shares, and those of the lowest frequencies, depend on the mesh.", "Tunnelling between branches is in the conductivity, and is left out of the shares of the heat and of the medians.", "An element's sites are numbered in the order in which the structure lists them.", "Wavevectors q are in the reciprocal axes of the conventional cell.", "The remaining notes are on the crystal's structure and ground state.", "The gap in r²SCAN is typically 20 to 30% too narrow, by our tests."], "values": {"conductivity_W_per_m_K": 11, "conductivity_by_axis_W_per_m_K": {"a": 11, "b": 11, "c": 11}, "isotopically_pure_conductivity_W_per_m_K": 11, "conductivity_in_100_nm_grains_W_per_m_K": 4.9, "conductivity_by_axis_within_one_100_nm_grain_W_per_m_K": {"a": 5.0, "b": 4.8, "c": 4.8}, "frequency_below_which_heat_is_carried_in_100_nm_grains_cm-1": {"50%": 68, "90%": 127}, "percent_of_heat_by_the_lowest_three_branches_in_100_nm_grains": 62, "lattice_thermal_diffusivity_mm2_per_s": 4.6, "isochoric_heat_capacity_MJ_per_m3_K": 2.35, "heat_carriers": {"median_free_path_nm": 140, "median_speed_km_per_s": 2.8, "median_lifetime_ps": 44, "percent_of_heat_capacity_that_carries_half_the_heat": 0.44}, "frequency_below_which_heat_is_carried_cm-1": {"50%": 51, "90%": 93}, "percent_of_heat_by_frequency_cm-1": {"0 to 40": 36, "40 to 60": 28, "60 to 80": 19, "80 to 100": 8, "100 to 120": 4, "120 to 140": 2, "over 140": 3}, "percent_of_heat_by_branch": {"1": 29, "2": 23, "3": 29, "4": 2, "5": 3, "6": 1, "7 to 120": 12}, "modes_that_carry_the_most_heat": [{"branch": 3, "at": "q = (1/5, 0, 0)", "equivalent_wavevectors": 2, "frequency_cm-1": 35, "speed_km_per_s": 5.5, "lifetime_ps": 120, "percent_of_heat": 3.6}, {"branch": 3, "at": "q = (0, 1/5, 0)", "equivalent_wavevectors": 2, "frequency_cm-1": 35, "speed_km_per_s": 5.4, "lifetime_ps": 120, "percent_of_heat": 3.6}, {"branch": 3, "at": "q = (0, 0, 1/5)", "equivalent_wavevectors": 2, "frequency_cm-1": 35, "speed_km_per_s": 5.5, "lifetime_ps": 120, "percent_of_heat": 3.5}, {"branch": 3, "at": "q = (1/5, 1/5, 1/5)", "equivalent_wavevectors": 8, "frequency_cm-1": 63, "speed_km_per_s": 5.4, "lifetime_ps": 28, "percent_of_heat": 2.5}, {"branch": 3, "at": "q = (1/5, 0, 1/5)", "equivalent_wavevectors": 4, "frequency_cm-1": 51, "speed_km_per_s": 5.4, "lifetime_ps": 46, "percent_of_heat": 2.4}, {"branch": 1, "at": "q = (1/5, 1/5, 0)", "equivalent_wavevectors": 4, "frequency_cm-1": 25, "speed_km_per_s": 2.7, "lifetime_ps": 190, "percent_of_heat": 2.4}, {"branch": 1, "at": "q = (1/5, 0, 1/5)", "equivalent_wavevectors": 4, "frequency_cm-1": 25, "speed_km_per_s": 2.7, "lifetime_ps": 190, "percent_of_heat": 2.4}, {"branch": 3, "at": "q = (0, 1/5, 1/5)", "equivalent_wavevectors": 4, "frequency_cm-1": 51, "speed_km_per_s": 5.4, "lifetime_ps": 45, "percent_of_heat": 2.4}], "heat_capacity_weighted_anharmonic_linewidth_percent_of_frequency": 1.4, "cubic_forces_at_classical_thermal_displacements_percent_of_harmonic": 14, "four_phonon_percent_of_heat_carrying_phonons_scattering": 2, "tunnelling_percent_of_conductivity": 5}, "structure": {"cell": {"a": 10.451, "b": 10.452, "c": 10.448}, "sites": [["Lu", "4a", 0.2169, 0, 0.25], ["Lu", "4a", 0.7183, 0, 0.25], ["Lu", "4b", 0.25, 0.7181, 0], ["Lu", "4c", 0, 0.25, 0.2828], ["Lu", "4c", 0, 0.25, 0.7809], ["Y", "4b", 0.25, 0.2187, 0], ["Y", "8d", -0.0003, 0.4983, 0.501], ["O", "8d", 0.0966, 0.141, 0.1317], ["O", "8d", 0.1002, 0.3556, 0.6301], ["O", "8d", 0.1302, 0.0993, 0.8552], ["O", "8d", 0.1306, 0.4003, 0.357], ["O", "8d", 0.1412, 0.3717, 0.8986], ["O", "8d", 0.1436, 0.1307, 0.4006]], "relaxed_in": "r²SCAN", "starting_structure": "a guess, made by putting other elements into another crystal's structure, and relaxing or resizing it with learned potentials"}, "ground_state": {"method": "r²SCAN", "program": "dft", "energy_above_hull_meV_per_atom": 2, "magnetic_order": "none"}, "notes_on_the_results": {"notes": ["The conductivity would be 2% higher without four-phonon scattering, and unchanged in the relaxation-time approximation.", "Our own correction for the longest sound waves, which phono3py's mesh samples poorly, gives 16% of the conductivity.", "The grains' walls are taken to scatter every phonon. The conductivity in grains includes 0.56 W/(m K) of tunnelling, which was calculated again with the walls' scattering added to the modes' widths. The values by axis within one grain include tunnelling.", "Tunnelling isn't calculated again for the mean values without four-phonon scattering and with one isotope of each element, but is held at 0.55 W/(m K).", "By the fitted force constants, the lowest optical mode at Γ is 97 cm⁻¹, with 48% of its kinetic energy on Y (47% on Y2) and 46% on Lu (14% on Lu1 and 11% on Lu2); and the lowest mode of the waves that double the cell, at q = (0, 1/2, 1/2), is 57 cm⁻¹, with 77% of its kinetic energy on Lu (25% on Lu3 and 15% on Lu4), 13% on Y (13% on Y2) and 10% on O. A mode can be low because its atoms are heavy, so these shares needn't show which atom is held most loosely.", "A separate calculation of its harmonic spectrum, by frozen waves, found no imaginary mode at its own wavevectors."]}, "run_times": {"this_property": ["Drawing of randomly displaced supercells: 5 s on 4 vCPUs (AMD EPYC).", "r²SCAN single point, 74 runs: from 11 s (120 atoms, 2 k-points) to 1.9 min (200 atoms, 4 k-points) on 16 vCPUs (AMD EPYC), summing to 54 min.", "r²SCAN DFPT permittivity and Born charges with their ground state (40 atoms, 3×3×3 k-mesh, further k-points of its own for the field's response): 65 s on 16 vCPUs (AMD EPYC).", "phono3py and FourPhonon, phonon Boltzmann transport with three-phonon scattering and randomly sampled four-phonon processes, after a fit of force constants to given forces (40 atoms, 250 three-phonon q-points): 21 min on 16 vCPUs (AMD EPYC).", "Together these used 20 vCPU-hours."]}}